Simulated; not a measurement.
{"formula": "Ba2Ti4O9F2", "space_group": "C2/m", "property": "effective masses", "method": {"name": "r²SCAN without spin–orbit coupling or phonons, as the bare bands' conductivity masses, averaged over each edge's carriers at 300 K", "program": "The DFT code and BoltzTraP2 26.3.1"}, "notes": ["A carrier's mass is the harmonic mean over directions.", "The distance to the next band is the least at one k-point, among the states within 0.1 eV of the edge.", "Coordinates of k are in the reciprocal axes of the conventional cell.", "The remaining notes are on the crystal's structure and ground state.", "The gap in r²SCAN is typically 20 to 30% too narrow, by our tests."], "caution": "Some of these results are doubtful; see the notes after them.", "structure": {"cell": {"a": 14.779, "b": 3.906, "c": 10.372, "beta": 133.64}, "sites": [["Ba", "4i", 0.4267, 0, 0.1461], ["Ti", "4i", 0.1182, 0, 0.5467], ["Ti", "4i", 0.1665, 0, 0.2333], ["O", "2a", 0, 0, 0], ["O", "4i", 0.0618, 0, 0.6602], ["O", "4i", 0.1194, 0, 0.35], ["O", "4i", 0.3045, 0, 0.7565], ["O", "4i", 0.3536, 0, 0.4359], ["F", "4i", 0.2154, 0, 0.0759]], "relaxed_in": "r²SCAN", "starting_structure": "a guess, made by putting other elements into another crystal's structure, and relaxing or resizing it with learned potentials"}, "values": {"electron_mass_mₑ": 3.1, "electron_masses_by_direction_mₑ": {"along b": 1.2, "at 19° from the normal to the bc plane": 9.5, "at 19° from c": 37}, "electron_density_of_states_mass_mₑ": 5.8, "effective_density_of_conduction_states_at_300_K_per_cm3": 3.5e+20, "conduction_bottom_at": "zone-boundary point k = (1, 0, −0.5)", "distance_to_the_next_conduction_band_eV": 0.2, "hole_mass_mₑ": 6.2, "hole_masses_by_direction_mₑ": {"along b": 2.5, "at 18° from c": 22, "at 18° from the normal to the bc plane": 25}, "hole_density_of_states_mass_mₑ": 12, "effective_density_of_valence_states_at_300_K_per_cm3": 1.1e+21, "valence_top_at": "zone-boundary point k = (0.5, 0.5, 0)", "distance_to_the_next_valence_band_eV": 0.0}, "ground_state": {"method": "r²SCAN", "program": "dft", "energy_above_hull_meV_per_atom": 2, "magnetic_order": "none"}, "notes_on_the_results": {"notes": ["HSE06 puts the conduction bottom at zone-boundary point k = (0, 0, 0.5), so the electrons' masses may differ from these.", "HSE06 puts the valence top at zone-boundary point k = (0.5, 0.5, −0.5), so the holes' masses may differ from these."], "on_the_method": {"known_error": "We have no test on bands as narrow as its electrons' and holes', whose masses depend strongly on the functional, and whose real carriers often hop as small polarons."}}, "run_times": {"this_property": ["r²SCAN single point with band energies, 5 runs (17 atoms, 48 k-points): from 10 s (bands at 88 k-points) to 16 s (bands at 320 k-points) on 16 vCPUs (AMD EPYC), summing to 72 s.", "r²SCAN single point with band energies (17 atoms, 48 k-points, bands at 1 k-point): 10 s on 4 vCPUs (AMD EPYC).", "BoltzTraP2, band interpolation and Boltzmann transport (17 atoms, 6 bands, 588 irreducible k-points): 8 s on 4 vCPUs (Intel Xeon).", "Together these used 20 vCPU-minutes."]}}